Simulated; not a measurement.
{"formula": "Ni19Si12", "space_group": "C2", "property": "plasma frequency and Fermi velocity", "method": {"name": "r²SCAN", "program": "The DFT code and BoltzTraP2 26.3.1", "known_error": "In our tests on 28 metals, its plasma frequencies missed the measured ones by 13% in the median and were mostly too high, most of all in the magnets Fe and FeSn, at 1.7 and 2.6 times the measured."}, "notes": ["BoltzTraP2 interpolated the bands from 10256 irreducible k-points. The sums over the Fermi surface are at 300 K, without spin–orbit coupling. The plasma frequency is Drude's, unscreened. All electrons are taken to have one mean free path λ, which isn't calculated. Correlations that make electrons heavier are left out."], "structure": {"cell": {"a": 11.215, "b": 6.463, "c": 9.738, "beta": 90.32}, "sites": [["Ni", "2a", 0, 0, 0], ["Ni", "4c", 0.0013, 0.3194, 0.7641], ["Ni", "4c", 0.0042, 0.6599, 0.626], ["Ni", "4c", 0.0157, 0.6604, 0.8775], ["Ni", "4c", 0.1575, 0.1462, 0.6258], ["Ni", "4c", 0.1579, 0.1538, 0.3741], ["Ni", "4c", 0.1657, 0.8198, 0.2492], ["Ni", "4c", 0.1714, 0.4915, 0.4996], ["Ni", "4c", 0.1758, 0.1327, 0.8765], ["Ni", "4c", 0.1834, 0.1694, 0.1235], ["Si", "2a", 0, 0.3477, 0], ["Si", "2b", 0, 0.3035, 0.5], ["Si", "4c", 0.016, 0.9709, 0.7479], ["Si", "4c", 0.1478, 0.8387, 0.5022], ["Si", "4c", 0.168, 0.5151, 0.7466], ["Si", "4c", 0.1738, 0.8179, 0.0067], ["Si", "4c", 0.1798, 0.4718, 0.2535]], "relaxed_in": "r²SCAN", "starting_structure": "a guess, made by putting other elements into another crystal's structure, and relaxing or resizing it with learned potentials"}, "values": {"plasma_frequency_eV": 2.92, "rms_fermi_velocity_1e5_m_per_s": 2.74, "resistivity_times_mean_free_path_1e-16_ohm_m2": 17.6, "lowest_plasma_frequency_eV": 2.52, "highest_plasma_frequency_eV": 3.14, "resistivity_times_mean_free_path_along_best_axis_1e-16_ohm_m2": 16.0, "resistivity_times_mean_free_path_along_worst_axis_1e-16_ohm_m2": 20.9}, "ground_state": {"method": "r²SCAN", "program": "dft", "energy_above_hull_meV_per_atom": 35, "magnetic_order": "none"}, "notes_on_the_results": {"notes": ["The plasma frequency is 3.14 eV along a, 3.05 along b and 2.52 along c, with a root mean square of 2.92. On their own k-mesh, these sums have 0.49 states per eV and atom at the Fermi level.", "The resistivity times λ is 16.0 × 10⁻¹⁶ Ω m² at 6° from a, 16.5 along b and 20.9 at 6° from the normal to the ab plane, with a harmonic mean of 17.6."]}, "run_times": {"this_property": ["r²SCAN single point with band energies, 43 runs (31 atoms, 128 k-points): from 55 s (bands at 60 k-points) to 3.8 min (bands at 428 k-points) on 16 vCPUs (AMD EPYC), summing to 2.1 h.", "BoltzTraP2, band interpolation and Boltzmann transport, 4 runs (31 atoms): from 3 s (10 bands, 60 irreducible k-points) to 8 s (11 bands, 1,187 irreducible k-points) on 4 vCPUs (AMD EPYC), summing to 18 s.", "BoltzTraP2, band interpolation and Boltzmann transport, 2 runs (31 atoms, 11 bands): 46 s (3,466 irreducible k-points) and 6.7 min (10,256 irreducible k-points) on 32 vCPUs (AMD EPYC).", "Together these used 37 vCPU-hours."]}}